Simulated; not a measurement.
{"series": "Diffusion of P along interfaces of Cu (fcc)", "what_changes": "the liner or cap", "about": "These values are gathered from the members' own records, and the series may have further members that aren't given here. A pair of members is compared in the methods that have both. The methods disagree on it if two put it in opposite orders, each by more than any stated margin, and it's otherwise too close to tell if one is within that margin. Signs are counted likewise. A percentage is null where the mean size is within the margin. Agreement between methods doesn't show that they're right.", "quantities": [{"quantity": "activation energy in the easiest direction, in eV", "methods_and_checks": [{"for": ["coincidence interface of Cu(001) with TiN(001)", "coincidence interface of Cu(111) with Al-terminated α-Al2O3(0001)", "coincidence interface of Cu(111) with C-terminated 3C-SiC(-1-1-1)", "coincidence interface of Cu(111) with N-terminated TiN(111)", "coincidence interface of Cu(111) with N-terminated WC-type TaN(0001)", "coincidence interface of Cu(111) with N-terminated wurtzite AlN(000-1)", "coincidence interface of Cu(111) with O-terminated α-quartz SiO2(0001)", "coincidence interface of Cu(111) with Si-terminated 3C-SiC(111)", "coincidence interface of Cu(111) with Ta-terminated WC-type TaN(0001)", "coincidence interface of Cu(111) with Ta-terminated trigonal Ta2N(0001)", "coincidence interface of Cu(111) with Ti(0001)", "coincidence interface of Cu(111) with Ti-terminated TiN(111)", "coincidence interface of Cu(111) with bcc Ta(110)", "coincidence interface of Cu(111) with β-Si3N4(0001)"], "about": "r²SCAN forms and saddles in the DFT code, from a learned potential's search, with the other methods as single points on those structures, scaled to their own lattices. They're at 0 K, with one defect in a small periodic cell. Each activation energy counts from the lowest state in its own cell, so an interface that binds the mover can have a higher one than the crystal and still carry more. H, B, C, N and O were made to travel only as interstitials. Guests weren't tried inside the liner or cap. This sort missed its lab check, of activation energies along wires' interfaces. Differences between liners or caps were off by 0.39 eV, or 128% of their measured size. Real liners and caps are often amorphous, and ours are crystals."}, {"for": ["coincidence interface of Cu(111) with two sheets of graphene"], "about": "r²SCAN+rVV10 forms and saddles in the DFT code, from a learned potential's search, with the other methods as single points on those structures, scaled to their own lattices. They're at 0 K, with one defect in a small periodic cell. Each activation energy counts from the lowest state in its own cell, so an interface that binds the mover can have a higher one than the crystal and still carry more. H, B, C, N and O were made to travel only as interstitials. Guests weren't tried inside the liner or cap. This sort missed its lab check, of activation energies along wires' interfaces. Differences between liners or caps were off by 0.39 eV, or 128% of their measured size. Real liners and caps are often amorphous, and ours are crystals."}], "members": [{"member": "coincidence interface of Cu(001) with TiN(001)", "r²SCAN": 1.28, "PBEsol": 1.23, "RPBE": 1.05}, {"member": "coincidence interface of Cu(111) with Al-terminated α-Al2O3(0001)", "note": "For P in place of Cu, with one Cu vacancy, at the interface: its highest hop along [-101] moves 3 atoms at once, by 7.4 Å in all, in a cell only 9.1 Å wide, so its barrier may depend on that width. ", "r²SCAN": 1.37, "PBEsol": 1.47, "RPBE": 1.12}, {"member": "coincidence interface of Cu(111) with C-terminated 3C-SiC(-1-1-1)", "r²SCAN": 2.21, "PBEsol": 2.36, "RPBE": 1.93}, {"member": "coincidence interface of Cu(111) with N-terminated TiN(111)", "note": "For P as an interstitial, or on a site beside an interstitial Cu atom, at the interface: in this narrow cell its displaced atoms can form a row that closes on its own image, which is no lone defect. Such forms were set aside, with the hops whose proposed paths pass them. For P as an interstitial, or on a site beside an interstitial Cu atom, at the interface: at its highest point in either direction the two sides have sheared by 0.4 Å, which one defect couldn't do to a wide interface, so that barrier may depend on the cell's width.", "r²SCAN": 1.46, "PBEsol": 1.81, "RPBE": 1.07}, {"member": "coincidence interface of Cu(111) with N-terminated WC-type TaN(0001)", "r²SCAN": 1.54, "PBEsol": 1.74, "RPBE": 1.05}, {"member": "coincidence interface of Cu(111) with N-terminated wurtzite AlN(000-1)", "note": "For P as an interstitial, or on a site beside an interstitial Cu atom, at the interface: its highest hop along [-101] moves 4 atoms at once, by 8.2 Å in all, in a cell only 9.1 Å wide, so its barrier may depend on that width. ", "r²SCAN": 1.0, "PBEsol": 1.1, "RPBE": 1.06}, {"member": "coincidence interface of Cu(111) with O-terminated α-quartz SiO2(0001)", "note": "For P as an interstitial, or on a site beside an interstitial Cu atom, at the interface: at its highest point along [-101] the two sides have sheared by 0.4 Å, which one defect couldn't do to a wide interface, so that barrier may depend on the cell's width.", "r²SCAN": 1.47, "PBEsol": 1.49, "RPBE": 1.54}, {"member": "coincidence interface of Cu(111) with Si-terminated 3C-SiC(111)", "r²SCAN": 2.26, "PBEsol": 2.28, "RPBE": 1.94}, {"member": "coincidence interface of Cu(111) with Ta-terminated WC-type TaN(0001)", "r²SCAN": 0.75, "PBEsol": 0.89, "RPBE": 0.64}, {"member": "coincidence interface of Cu(111) with Ta-terminated trigonal Ta2N(0001)", "note": "This cell has three times the area of our usual one for this interface, in which a defect can join its own image, so other movers' values in that one aren't strictly comparable.", "r²SCAN": 1.67, "PBEsol": 1.76, "RPBE": 1.47}, {"member": "coincidence interface of Cu(111) with Ti(0001)", "note": "For P as an interstitial, or on a site beside an interstitial Cu atom, at the interface: it probably lies lower just beyond the searched zone, so it may not stay at the interface.", "r²SCAN": 0.78, "PBEsol": 0.55, "RPBE": 0.6}, {"member": "coincidence interface of Cu(111) with Ti-terminated TiN(111)", "note": "For P in place of Cu, with one Cu vacancy, at the interface: in this narrow cell it can travel through its periodic image, by a closed row of displaced atoms or by leaving a part of itself behind, which is no lone defect's route. Such forms, and the hops whose proposed paths do so, were set aside. For P as an interstitial, or on a site beside an interstitial Cu atom, at the interface: in this narrow cell its displaced atoms can form a row that closes on its own image, which is no lone defect. Such forms were set aside, with the hops whose proposed paths pass them, though one such form lies 2.48 eV lower in r²SCAN, at the relaxations' settings. ", "r²SCAN": 1.25, "PBEsol": 1.38, "RPBE": 1.15}, {"member": "coincidence interface of Cu(111) with bcc Ta(110)", "note": "For P in place of Cu, with one Cu vacancy, at the interface: in this narrow cell it can travel through its periodic image, by a closed row of displaced atoms or by leaving a part of itself behind, which is no lone defect's route. Such forms, and the hops whose proposed paths do so, were set aside. For P in place of Cu, with one Cu vacancy, at the interface: at its highest point in either direction the two sides have sheared by 0.7 Å, which one defect couldn't do to a wide interface, so that barrier may depend on the cell's width.", "r²SCAN": 1.49, "PBEsol": 1.57, "RPBE": 1.72}, {"member": "coincidence interface of Cu(111) with two sheets of graphene", "r²SCAN+rVV10": 1.49, "rev-vdW-DF2": 1.26, "RPBE+D4": 1.75}, {"member": "coincidence interface of Cu(111) with β-Si3N4(0001)", "r²SCAN": 1.6, "PBEsol": 1.7, "RPBE": 1.23}], "agreement": {"margin": 0.05, "all methods": {"on_each_member's_sign": {"agree": 15, "disagree": 0}, "on_each_pair's_order": {"agree": 63, "disagree": 13, "too_close_to_tell": 15}}, "PBEsol against r²SCAN": {"on_each_member's_sign": {"agree": 14, "disagree": 0}, "on_each_pair's_order": {"agree": 78, "disagree": 2, "too_close_to_tell": 11}, "mean_difference": 0.0857, "mean_absolute_difference_as_percent_of_the_mean_size": 8.7, "mean_absolute_difference_in_changes_between_members_as_percent_of_their_mean_size": 27.6}, "RPBE against r²SCAN": {"on_each_member's_sign": {"agree": 14, "disagree": 0}, "on_each_pair's_order": {"agree": 68, "disagree": 8, "too_close_to_tell": 15}, "mean_difference": -0.183, "mean_absolute_difference_as_percent_of_the_mean_size": 16.3, "mean_absolute_difference_in_changes_between_members_as_percent_of_their_mean_size": 46.0}}}, {"quantity": "segregation energy of the lowest state, in eV (negative where it's bound)"}, {"quantity": "activation energy in the easiest direction less the perfect crystal's, in eV", "methods_and_checks": [{"for": ["coincidence interface of Cu(001) with TiN(001)", "coincidence interface of Cu(111) with Al-terminated α-Al2O3(0001)", "coincidence interface of Cu(111) with C-terminated 3C-SiC(-1-1-1)", "coincidence interface of Cu(111) with N-terminated TiN(111)", "coincidence interface of Cu(111) with N-terminated WC-type TaN(0001)", "coincidence interface of Cu(111) with N-terminated wurtzite AlN(000-1)", "coincidence interface of Cu(111) with O-terminated α-quartz SiO2(0001)", "coincidence interface of Cu(111) with Si-terminated 3C-SiC(111)", "coincidence interface of Cu(111) with Ta-terminated WC-type TaN(0001)", "coincidence interface of Cu(111) with Ta-terminated trigonal Ta2N(0001)", "coincidence interface of Cu(111) with Ti(0001)", "coincidence interface of Cu(111) with Ti-terminated TiN(111)", "coincidence interface of Cu(111) with bcc Ta(110)", "coincidence interface of Cu(111) with β-Si3N4(0001)"], "about": "r²SCAN forms and saddles in the DFT code, from a learned potential's search, with the other methods as single points on those structures, scaled to their own lattices. They're at 0 K, with one defect in a small periodic cell. Each activation energy counts from the lowest state in its own cell, so an interface that binds the mover can have a higher one than the crystal and still carry more. H, B, C, N and O were made to travel only as interstitials. Guests weren't tried inside the liner or cap. This sort missed its lab check, of activation energies along wires' interfaces. Differences between liners or caps were off by 0.39 eV, or 128% of their measured size. Real liners and caps are often amorphous, and ours are crystals."}, {"for": ["coincidence interface of Cu(111) with two sheets of graphene"], "about": "r²SCAN+rVV10 forms and saddles in the DFT code, from a learned potential's search, with the other methods as single points on those structures, scaled to their own lattices. They're at 0 K, with one defect in a small periodic cell. Each activation energy counts from the lowest state in its own cell, so an interface that binds the mover can have a higher one than the crystal and still carry more. H, B, C, N and O were made to travel only as interstitials. Guests weren't tried inside the liner or cap. This sort missed its lab check, of activation energies along wires' interfaces. Differences between liners or caps were off by 0.39 eV, or 128% of their measured size. Real liners and caps are often amorphous, and ours are crystals."}], "members": [{"member": "coincidence interface of Cu(001) with TiN(001)", "r²SCAN": -0.22, "PBEsol": -0.41, "RPBE": -0.24}, {"member": "coincidence interface of Cu(111) with Al-terminated α-Al2O3(0001)", "note": "For P in place of Cu, with one Cu vacancy, at the interface: its highest hop along [-101] moves 3 atoms at once, by 7.4 Å in all, in a cell only 9.1 Å wide, so its barrier may depend on that width. ", "r²SCAN": -0.13, "PBEsol": -0.17, "RPBE": -0.17}, {"member": "coincidence interface of Cu(111) with C-terminated 3C-SiC(-1-1-1)", "r²SCAN": 0.7, "PBEsol": 0.72, "RPBE": 0.64}, {"member": "coincidence interface of Cu(111) with N-terminated TiN(111)", "note": "For P as an interstitial, or on a site beside an interstitial Cu atom, at the interface: in this narrow cell its displaced atoms can form a row that closes on its own image, which is no lone defect. Such forms were set aside, with the hops whose proposed paths pass them. For P as an interstitial, or on a site beside an interstitial Cu atom, at the interface: at its highest point in either direction the two sides have sheared by 0.4 Å, which one defect couldn't do to a wide interface, so that barrier may depend on the cell's width.", "r²SCAN": -0.04, "PBEsol": 0.17, "RPBE": -0.22}, {"member": "coincidence interface of Cu(111) with N-terminated WC-type TaN(0001)", "r²SCAN": 0.04, "PBEsol": 0.1, "RPBE": -0.25}, {"member": "coincidence interface of Cu(111) with N-terminated wurtzite AlN(000-1)", "note": "For P as an interstitial, or on a site beside an interstitial Cu atom, at the interface: its highest hop along [-101] moves 4 atoms at once, by 8.2 Å in all, in a cell only 9.1 Å wide, so its barrier may depend on that width. ", "r²SCAN": -0.5, "PBEsol": -0.54, "RPBE": -0.23}, {"member": "coincidence interface of Cu(111) with O-terminated α-quartz SiO2(0001)", "note": "For P as an interstitial, or on a site beside an interstitial Cu atom, at the interface: at its highest point along [-101] the two sides have sheared by 0.4 Å, which one defect couldn't do to a wide interface, so that barrier may depend on the cell's width.", "r²SCAN": -0.03, "PBEsol": -0.15, "RPBE": 0.25}, {"member": "coincidence interface of Cu(111) with Si-terminated 3C-SiC(111)", "r²SCAN": 0.75, "PBEsol": 0.64, "RPBE": 0.65}, {"member": "coincidence interface of Cu(111) with Ta-terminated WC-type TaN(0001)", "r²SCAN": -0.75, "PBEsol": -0.75, "RPBE": -0.65}, {"member": "coincidence interface of Cu(111) with Ta-terminated trigonal Ta2N(0001)", "note": "This cell has three times the area of our usual one for this interface, in which a defect can join its own image, so other movers' values in that one aren't strictly comparable.", "r²SCAN": 0.16, "PBEsol": 0.12, "RPBE": 0.17}, {"member": "coincidence interface of Cu(111) with Ti(0001)", "note": "For P as an interstitial, or on a site beside an interstitial Cu atom, at the interface: it probably lies lower just beyond the searched zone, so it may not stay at the interface.", "r²SCAN": -0.73, "PBEsol": -1.08, "RPBE": -0.69}, {"member": "coincidence interface of Cu(111) with Ti-terminated TiN(111)", "note": "For P in place of Cu, with one Cu vacancy, at the interface: in this narrow cell it can travel through its periodic image, by a closed row of displaced atoms or by leaving a part of itself behind, which is no lone defect's route. Such forms, and the hops whose proposed paths do so, were set aside. For P as an interstitial, or on a site beside an interstitial Cu atom, at the interface: in this narrow cell its displaced atoms can form a row that closes on its own image, which is no lone defect. Such forms were set aside, with the hops whose proposed paths pass them, though one such form lies 2.48 eV lower in r²SCAN, at the relaxations' settings. ", "r²SCAN": -0.26, "PBEsol": -0.26, "RPBE": -0.15}, {"member": "coincidence interface of Cu(111) with bcc Ta(110)", "note": "For P in place of Cu, with one Cu vacancy, at the interface: in this narrow cell it can travel through its periodic image, by a closed row of displaced atoms or by leaving a part of itself behind, which is no lone defect's route. Such forms, and the hops whose proposed paths do so, were set aside. For P in place of Cu, with one Cu vacancy, at the interface: at its highest point in either direction the two sides have sheared by 0.7 Å, which one defect couldn't do to a wide interface, so that barrier may depend on the cell's width.", "r²SCAN": -0.02, "PBEsol": -0.07, "RPBE": 0.43}, {"member": "coincidence interface of Cu(111) with two sheets of graphene", "r²SCAN+rVV10": -0.14, "rev-vdW-DF2": -0.18, "RPBE+D4": -0.36}, {"member": "coincidence interface of Cu(111) with β-Si3N4(0001)", "r²SCAN": 0.1, "PBEsol": 0.06, "RPBE": -0.07}], "agreement": {"margin": 0.05, "all methods": {"on_each_member's_sign": {"agree": 10, "disagree": 5}, "on_each_pair's_order": {"agree": 63, "disagree": 13, "too_close_to_tell": 15}}, "PBEsol against r²SCAN": {"on_each_member's_sign": {"agree": 10, "disagree": 0, "too_close_to_tell": 4}, "on_each_pair's_order": {"agree": 79, "disagree": 2, "too_close_to_tell": 10}, "mean_difference": -0.0493, "mean_absolute_difference_as_percent_of_the_mean_size": 28.7, "mean_absolute_difference_in_changes_between_members_as_percent_of_their_mean_size": 27.2}, "RPBE against r²SCAN": {"on_each_member's_sign": {"agree": 9, "disagree": 1, "too_close_to_tell": 4}, "on_each_pair's_order": {"agree": 68, "disagree": 9, "too_close_to_tell": 14}, "mean_difference": 0.0286, "mean_absolute_difference_as_percent_of_the_mean_size": 47.9, "mean_absolute_difference_in_changes_between_members_as_percent_of_their_mean_size": 46.7}}}, {"quantity": "activation energy of that mover's dilute flux in the easiest direction less the perfect crystal's, in eV (with the segregation energy counted)", "methods_and_checks": [{"for": ["coincidence interface of Cu(001) with TiN(001)", "coincidence interface of Cu(111) with Al-terminated α-Al2O3(0001)", "coincidence interface of Cu(111) with C-terminated 3C-SiC(-1-1-1)", "coincidence interface of Cu(111) with N-terminated TiN(111)", "coincidence interface of Cu(111) with N-terminated WC-type TaN(0001)", "coincidence interface of Cu(111) with N-terminated wurtzite AlN(000-1)", "coincidence interface of Cu(111) with O-terminated α-quartz SiO2(0001)", "coincidence interface of Cu(111) with Si-terminated 3C-SiC(111)", "coincidence interface of Cu(111) with Ta-terminated WC-type TaN(0001)", "coincidence interface of Cu(111) with Ta-terminated trigonal Ta2N(0001)", "coincidence interface of Cu(111) with Ti(0001)", "coincidence interface of Cu(111) with Ti-terminated TiN(111)", "coincidence interface of Cu(111) with bcc Ta(110)", "coincidence interface of Cu(111) with β-Si3N4(0001)"], "about": "r²SCAN forms and saddles in the DFT code, from a learned potential's search, with the other methods as single points on those structures, scaled to their own lattices. They're at 0 K, with one defect in a small periodic cell. Each activation energy counts from the lowest state in its own cell, so an interface that binds the mover can have a higher one than the crystal and still carry more. H, B, C, N and O were made to travel only as interstitials. Guests weren't tried inside the liner or cap. This sort missed its lab check, of activation energies along wires' interfaces. Differences between liners or caps were off by 0.39 eV, or 128% of their measured size. Real liners and caps are often amorphous, and ours are crystals."}, {"for": ["coincidence interface of Cu(111) with two sheets of graphene"], "about": "r²SCAN+rVV10 forms and saddles in the DFT code, from a learned potential's search, with the other methods as single points on those structures, scaled to their own lattices. They're at 0 K, with one defect in a small periodic cell. Each activation energy counts from the lowest state in its own cell, so an interface that binds the mover can have a higher one than the crystal and still carry more. H, B, C, N and O were made to travel only as interstitials. Guests weren't tried inside the liner or cap. This sort missed its lab check, of activation energies along wires' interfaces. Differences between liners or caps were off by 0.39 eV, or 128% of their measured size. Real liners and caps are often amorphous, and ours are crystals."}], "members": [{"member": "coincidence interface of Cu(001) with TiN(001)", "r²SCAN": -1.24, "PBEsol": -1.31, "RPBE": -1.13}, {"member": "coincidence interface of Cu(111) with Al-terminated α-Al2O3(0001)", "note": "For P in place of Cu, with one Cu vacancy, at the interface: its highest hop along [-101] moves 3 atoms at once, by 7.4 Å in all, in a cell only 9.1 Å wide, so its barrier may depend on that width. ", "r²SCAN": -0.92, "PBEsol": -0.89, "RPBE": -0.89}, {"member": "coincidence interface of Cu(111) with C-terminated 3C-SiC(-1-1-1)", "r²SCAN": -0.16, "PBEsol": -0.09, "RPBE": -0.12}, {"member": "coincidence interface of Cu(111) with N-terminated TiN(111)", "note": "For P as an interstitial, or on a site beside an interstitial Cu atom, at the interface: in this narrow cell its displaced atoms can form a row that closes on its own image, which is no lone defect. Such forms were set aside, with the hops whose proposed paths pass them. For P as an interstitial, or on a site beside an interstitial Cu atom, at the interface: at its highest point in either direction the two sides have sheared by 0.4 Å, which one defect couldn't do to a wide interface, so that barrier may depend on the cell's width.", "r²SCAN": -0.26, "PBEsol": -0.19, "RPBE": -0.45}, {"member": "coincidence interface of Cu(111) with N-terminated WC-type TaN(0001)", "r²SCAN": -0.41, "PBEsol": -0.39, "RPBE": -0.62}, {"member": "coincidence interface of Cu(111) with N-terminated wurtzite AlN(000-1)", "note": "For P as an interstitial, or on a site beside an interstitial Cu atom, at the interface: its highest hop along [-101] moves 4 atoms at once, by 8.2 Å in all, in a cell only 9.1 Å wide, so its barrier may depend on that width. ", "r²SCAN": -1.03, "PBEsol": -1.14, "RPBE": -0.81}, {"member": "coincidence interface of Cu(111) with O-terminated α-quartz SiO2(0001)", "note": "For P as an interstitial, or on a site beside an interstitial Cu atom, at the interface: at its highest point along [-101] the two sides have sheared by 0.4 Å, which one defect couldn't do to a wide interface, so that barrier may depend on the cell's width.", "r²SCAN": -1.02, "PBEsol": -1.18, "RPBE": -0.78}, {"member": "coincidence interface of Cu(111) with Si-terminated 3C-SiC(111)", "r²SCAN": -0.19, "PBEsol": -0.14, "RPBE": -0.17}, {"member": "coincidence interface of Cu(111) with Ta-terminated WC-type TaN(0001)", "r²SCAN": -1.56, "PBEsol": -1.5, "RPBE": -1.42}, {"member": "coincidence interface of Cu(111) with Ta-terminated trigonal Ta2N(0001)", "note": "This cell has three times the area of our usual one for this interface, in which a defect can join its own image, so other movers' values in that one aren't strictly comparable.", "r²SCAN": -0.75, "PBEsol": -0.75, "RPBE": -0.69}, {"member": "coincidence interface of Cu(111) with Ti(0001)", "note": "For P as an interstitial, or on a site beside an interstitial Cu atom, at the interface: it probably lies lower just beyond the searched zone, so it may not stay at the interface.", "r²SCAN": -1.47, "PBEsol": -1.77, "RPBE": -1.37}, {"member": "coincidence interface of Cu(111) with Ti-terminated TiN(111)", "note": "For P in place of Cu, with one Cu vacancy, at the interface: in this narrow cell it can travel through its periodic image, by a closed row of displaced atoms or by leaving a part of itself behind, which is no lone defect's route. Such forms, and the hops whose proposed paths do so, were set aside. For P as an interstitial, or on a site beside an interstitial Cu atom, at the interface: in this narrow cell its displaced atoms can form a row that closes on its own image, which is no lone defect. Such forms were set aside, with the hops whose proposed paths pass them, though one such form lies 2.48 eV lower in r²SCAN, at the relaxations' settings. ", "r²SCAN": -1.18, "PBEsol": -1.13, "RPBE": -0.99}, {"member": "coincidence interface of Cu(111) with bcc Ta(110)", "note": "For P in place of Cu, with one Cu vacancy, at the interface: in this narrow cell it can travel through its periodic image, by a closed row of displaced atoms or by leaving a part of itself behind, which is no lone defect's route. Such forms, and the hops whose proposed paths do so, were set aside. For P in place of Cu, with one Cu vacancy, at the interface: at its highest point in either direction the two sides have sheared by 0.7 Å, which one defect couldn't do to a wide interface, so that barrier may depend on the cell's width.", "r²SCAN": -0.82, "PBEsol": -0.72, "RPBE": -0.83}, {"member": "coincidence interface of Cu(111) with two sheets of graphene", "r²SCAN+rVV10": -1.14, "rev-vdW-DF2": -1.0, "RPBE+D4": -1.24}, {"member": "coincidence interface of Cu(111) with β-Si3N4(0001)", "r²SCAN": -0.43, "PBEsol": -0.42, "RPBE": -0.5}], "agreement": {"margin": 0.05, "all methods": {"on_each_member's_sign": {"agree": 15, "disagree": 0}, "on_each_pair's_order": {"agree": 78, "disagree": 3, "too_close_to_tell": 10}}, "PBEsol against r²SCAN": {"on_each_member's_sign": {"agree": 14, "disagree": 0}, "on_each_pair's_order": {"agree": 83, "disagree": 1, "too_close_to_tell": 7}, "mean_difference": -0.0129, "mean_absolute_difference_as_percent_of_the_mean_size": 9.6, "mean_absolute_difference_in_changes_between_members_as_percent_of_their_mean_size": 21.1}, "RPBE against r²SCAN": {"on_each_member's_sign": {"agree": 14, "disagree": 0}, "on_each_pair's_order": {"agree": 82, "disagree": 2, "too_close_to_tell": 7}, "mean_difference": 0.0479, "mean_absolute_difference_as_percent_of_the_mean_size": 14.2, "mean_absolute_difference_in_changes_between_members_as_percent_of_their_mean_size": 28.6}}}]}